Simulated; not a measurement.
{"film": "amorphous In–Mg oxide (In:Mg = 5:1)", "defect": "an oxygen vacancy", "series": "Oxygen vacancies in amorphous In–Mg oxide (In:Mg = 5:1), from site to site", "method": "Plane-wave PAW DFT in our DFT code, at the one k-point (¼, ¼, ¼) and at the film's own fixed lattice. r²SCAN found the structures, with the middle of a smooth cutoff at 330 eV in the searches and then at 540 eV. HSE06, DD-PBE0 and HISS are single points at those structures, at 510 eV. DD-PBE0 has 1/ε∞ = 0.254 of exact exchange, by the film's calculated ε∞, and HISS is a double range-separated hybrid. An even number of electrons was relaxed without spin, and then tested for a lower magnetic state in r²SCAN, but in the hybrids only at saddles with a narrow gap. \"HSE06, relaxed\" is no single point, but has each structure converged again in HSE06. At each charge DFT relaxed starting structures about the site, and for a full shell that stayed there a learned potential proposed more. The lowest form at the site was taken, which needn't be the lowest in the cell. Where hops were searched, it then settled, step by step, into any lower minimum that it reaches with its electrons kept, either over less than 0.2 eV or, if that minimum is no hop away, by a way no higher than its lowest hop. Values are for the settled form unless they say otherwise. A vacancy lies at that O site of the perfect film which is left over when all O are matched to those by the least movement, so it can move while trapped electrons stay on some of the same metals. An ionised one often settles at another site, and its main level then includes that move. Annealing, which wasn't done, would let an ionised one find lower sites and the glass close up further about it, and so raise its levels. Where no other start held two electrons, some moved metals or an O by 1 to 3 Å to make room for them, and how fast such a form arises is unknown. A hop moves an O or H by over 1.5 Å to another site, or changes what an H is bonded to. It keeps any trapped electrons at every minimum and saddle on its way, and in r²SCAN has a barrier back of at least 0.15 eV. Its barrier is r²SCAN's highest saddle over the start, with no zero-point energy or correction for images. Where it has several, those within 0.1 eV of that one were tested too, and some lower ones, as where its prefactor is large. Its rate adds the waiting time over any of them that lengthens the wait by a quarter or more in some method. An untested one may still be the slowest. A rate is along that one way, and counts no time in any minimum but the start. A hop's end may fall further. A single hop may be undone, so these aren't the activation energies of diffusion. Climbing-image nudged elastic bands (NEBs) ran towards the likeliest neighbouring minima. A saddle was sought at each hump, and any that converged was relaxed down both sides, until saddles, or NEBs with no hump, joined the two ends, or a few rounds had run. The lowest hops found are given, with each sort of end in turn. Rates are from harmonic transition-state theory with quantum modes and no thermal expansion, times Skodje and Truhlar's tunnelling factor for a parabolic barrier. A prefactor is one saddle's rate divided by exp(−barrier/kT), so it includes the zero-point energy, which the barrier leaves out. Every method's rate has r²SCAN's prefactor, in which any other mode within 15 cm⁻¹ of zero counts as 15. The modes are the whole cell's, at the lower cutoff. Structures and charges are r²SCAN's. A metal counts as bonded to O and to H within 2.65 and 2.45 Å for In and 2.65 and 2.45 Å for Mg. A bond to O is broken or made if it passes that by 0.15 Å on both sides. Coordinates are in Å from the O, the vacant site, the H or the middle of two H.", "film's_making": "The film is modelled by 6 cubic and periodic cells of 145 atoms, with no surface and no hydrogen of their own. They're fully oxidised (In at +3, Mg at +2), so no cation dopes them, and they have no carriers. A learned potential cooled each from a melt, at 30 K/ps from 1,900 to 700 K, at no pressure. Its cations began mixed at random, and cells so small can't show whether they would separate. 2 more of this film's cells were dropped for beginning to crystallise. r²SCAN relaxed the cells to zero pressure, though a cube keeps a shear stress, mostly of 1 to 2 GPa, and aged them: it put a vacancy (neutral, and +2) or a proton at each O, or a hydride beside each metal atom, relaxed, undid that and relaxed again, and kept forms that were over 0.04 eV lower with no O–O or metal–metal bond. A wider search can still find lower ones. A sputtered or ALD film isn't made so, and its structure may differ.", "known_errors": "A random sample of defects was repeated, across some tens of amorphous oxides of In or Sn with various other cations. At the same structures, 55 r²SCAN barriers differed in VASP by 0.04 eV (root mean square; 5% of their mean). Against the RPA at the same structures, 227 barriers differed by 14% of their mean in r²SCAN, 8% in HSE06, 7% in DD-PBE0 and 18% in HISS (root mean squares). On average r²SCAN's were 7% lower, and HISS's 7% higher. The following tests are of the same methods in amorphous In–Ga–Zn oxides, and not in this film. At 34 sites r²SCAN's search was repeated with twice the effort and another seed. Of their 50 lowest barriers, 37 stayed within 0.05 eV. The rest moved by a median of 24%, and three several-fold, mostly as the defect began in another form. At the full cutoff and with opposite finite differences, 12 hops' r²SCAN prefactors moved by 0.08 of a decade (root mean square; 20%), but the harmonic approximation itself wasn't tested. Converged again in cells eight times as large, in r²SCAN at the lower cutoff, 61 barriers moved by 0.10 eV (root mean square; 12% of their mean), and most where the defect rearranges the film widely. Nine more had saddles whose filled level lay over r²SCAN's conduction edge or within 0.3 eV of it, and at least four of those ionised. Even with their electrons kept at the defect, the nine fell by 25% on average (17% in HSE06 at those structures), and two by over 75%. ", "lab_check": "Nothing that this method gives for defects in this film has been checked against measurements. Against six measured amorphous oxides with Sn or Mg, HSE06's gaps were on average 31% too narrow, and HISS's and DD-PBE0's 12 and 15% off (root mean squares). What follows is of the same method in oxides of In, Ga and Zn alone. We found no measured barrier or rate that is known to be this defect's, so these values are unchecked. Models of films' anneals and transistors' drift that were built on like calculations have missed their tests against measurements.", "cell": {"atoms": "In50 Mg10 O85", "side_Å": 12.32, "film's_density_g/cm³": 6.47}, "site": "cell 5, site 78 (In3Mg), an O that was chosen at random, apart from its cell's others", "charges": [{"charge": "+2", "start": {"vacant_O_site_in_the_perfect_film,_which_isn't_the_chosen_one": {"its_metals_(and_how_many_O_each_has)": "In at 2.10 Å (6 O), In at 2.14 Å (6 O), In at 2.29 Å (6 O), In at 2.31 Å (6 O)", "Bader_charge_e": -1.28, "electron's_potential_energy_over_the_mean_at_O_eV": 0.21}}, "search": "30 relaxations at neighbouring places, 71 NEBs and 64 saddles", "hops": [{"hop": "the vacancy moves", "saddles_on_the_way": 2, "film's_change": {"furthest_move": "O by 1.79 Å", "move_over_0.5_Å": "8 O, 1 In and 1 Mg", "bonds_broken": "7 In–O and 1 Mg–O", "bonds_made": "8 In–O and 5 Mg–O"}, "saddle": {"its_unstable_mode_moves_most": "O", "moving_O's_metals": "In at 2.03 Å (5 O), In at 2.07 Å (5 O), In at 2.09 Å (5 O)", "atoms_within_3.5_Å_of_the_moving_O_xyz": "O 0.00 0.00 0.00; In 0.09 -1.74 -1.05; In -1.30 1.62 0.05; In 1.49 0.61 1.34; O 0.61 2.43 0.59; O -1.12 1.33 -2.17; In 1.09 1.45 -2.15; O -2.07 -1.68 -0.99; O 1.31 -0.65 -2.45; O 0.64 -2.79 0.66; O 0.16 0.02 2.94; O 2.97 -0.51 0.39; O -2.63 0.76 1.46; Mg -0.19 -2.26 2.51", "imaginary_wavenumber_cm⁻¹": 113}, "end": {"metals_about_the_emptied_site": "In4"}, "end_over_the_start_eV": {"r²SCAN": 0.27, "HSE06": 0.46, "DD-PBE0": 0.47, "HISS": 0.72, "HSE06, relaxed": 0.45}, "barrier_eV": {"r²SCAN": 0.74, "HSE06": 0.93, "DD-PBE0": 0.94, "HISS": 1.18, "HSE06, relaxed": 0.9}, "barrier's_range_across_methods": {"eV": 0.43, "percent_of_their_mean": 46}, "zero-point_change_eV": -0.08, "rates": {"100 °C": {"prefactor_THz": 620.0, "log10_of_the_rate_per_second": {"r²SCAN": 4.8, "HSE06": 2.2, "DD-PBE0": 2.1, "HISS": -1.1, "HSE06, relaxed": 2.6}, "range_in_decades": 5.8}, "250 °C": {"prefactor_THz": 460.0, "log10_of_the_rate_per_second": {"r²SCAN": 7.5, "HSE06": 5.7, "DD-PBE0": 5.6, "HISS": 3.3, "HSE06, relaxed": 6.0}, "range_in_decades": 4.2}, "400 °C": {"prefactor_THz": 410.0, "log10_of_the_rate_per_second": {"r²SCAN": 9.1, "HSE06": 7.7, "DD-PBE0": 7.6, "HISS": 5.8, "HSE06, relaxed": 7.9}, "range_in_decades": 3.2}}}, {"hop": "the vacancy moves", "saddles_on_the_way": 2, "film's_change": {"furthest_move": "O by 1.97 Å", "move_over_0.5_Å": "6 O and 1 In", "bonds_broken": "5 In–O and 1 Mg–O", "bonds_made": "4 In–O and 4 Mg–O"}, "saddle": {"its_unstable_mode_moves_most": "O", "moving_O's_metals": "In at 2.02 Å (5 O), In at 2.03 Å (5 O)", "atoms_within_3.5_Å_of_the_moving_O_xyz": "O 0.00 0.00 0.00; In 0.18 -1.84 0.82; In 0.86 1.84 0.03; O -0.68 -2.18 -1.27; In 0.79 -1.25 -2.47; O 2.76 1.11 0.64; O -0.61 2.79 -1.23; O 2.23 -2.28 0.34; O 0.19 2.75 1.76; O -0.11 0.47 -3.31; In -2.66 -1.33 -1.69", "imaginary_wavenumber_cm⁻¹": 121}, "end": {"metals_about_the_emptied_site": "In3"}, "end_over_the_start_eV": {"r²SCAN": 0.73, "HSE06": 0.9, "DD-PBE0": 0.91, "HISS": 1.13, "HSE06, relaxed": 0.89}, "barrier_eV": {"r²SCAN": 0.89, "HSE06": 1.05, "DD-PBE0": 1.06, "HISS": 1.29, "HSE06, relaxed": 1.06}, "barrier's_range_across_methods": {"eV": 0.4, "percent_of_their_mean": 37}, "zero-point_change_eV": -0.06, "rates": {"100 °C": {"prefactor_THz": 28.0, "log10_of_the_rate_per_second": {"r²SCAN": 1.4, "HSE06": -0.8, "DD-PBE0": -0.9, "HISS": -3.9, "HSE06, relaxed": -0.9}, "range_in_decades": 5.3}, "250 °C": {"prefactor_THz": 22.0, "log10_of_the_rate_per_second": {"r²SCAN": 4.8, "HSE06": 3.2, "DD-PBE0": 3.1, "HISS": 1.0, "HSE06, relaxed": 3.1}, "range_in_decades": 3.8}, "400 °C": {"prefactor_THz": 20.0, "log10_of_the_rate_per_second": {"r²SCAN": 6.6, "HSE06": 5.4, "DD-PBE0": 5.3, "HISS": 3.7, "HSE06, relaxed": 5.3}, "range_in_decades": 3.0}}}, {"hop": "the vacancy moves", "saddles_on_the_way": 1, "film's_change": {"furthest_move": "O by 2.67 Å", "move_over_0.5_Å": "6 O", "bonds_broken": "7 In–O", "bonds_made": "8 In–O and 1 Mg–O"}, "saddle": {"its_unstable_mode_moves_most": "O", "moving_O's_metals": "In at 2.10 Å (6 O), In at 2.10 Å (6 O), In at 2.42 Å (6 O)", "atoms_within_3.5_Å_of_the_moving_O_xyz": "O 0.00 0.00 0.00; In -1.77 1.07 -0.36; In 1.30 0.92 -1.37; In 1.73 -0.84 1.46; O 2.14 -1.07 -0.72; In 0.59 -2.37 -1.24; O -0.81 1.69 -2.12; O -2.04 1.07 1.73; O 1.47 1.01 2.28; O -1.07 -2.74 -0.04; O 0.16 -1.60 2.77; In -1.83 -0.76 2.55; O -0.09 -1.37 -3.03; O -2.80 -0.35 -1.83; O 1.32 2.99 -0.79; In 1.54 2.82 1.28", "imaginary_wavenumber_cm⁻¹": 80}, "end": {"metals_about_the_emptied_site": "In4"}, "end_over_the_start_eV": {"r²SCAN": 0.54, "HSE06": 0.68, "DD-PBE0": 0.68, "HISS": 0.91, "HSE06, relaxed": 0.68}, "barrier_eV": {"r²SCAN": 1.46, "HSE06": 1.47, "DD-PBE0": 1.48, "HISS": 1.57, "HSE06, relaxed": 1.49}, "barrier's_range_across_methods": {"eV": 0.11, "percent_of_their_mean": 8}, "zero-point_change_eV": -0.04, "rates": {"100 °C": {"prefactor_THz": 1300.0, "log10_of_the_rate_per_second": {"r²SCAN": -4.6, "HSE06": -4.8, "DD-PBE0": -4.8, "HISS": -6.1, "HSE06, relaxed": -5.0}, "range_in_decades": 1.5}, "250 °C": {"prefactor_THz": 1300.0, "log10_of_the_rate_per_second": {"r²SCAN": 1.0, "HSE06": 0.9, "DD-PBE0": 0.9, "HISS": -0.1, "HSE06, relaxed": 0.8}, "range_in_decades": 1.1}, "400 °C": {"prefactor_THz": 1300.0, "log10_of_the_rate_per_second": {"r²SCAN": 4.2, "HSE06": 4.1, "DD-PBE0": 4.1, "HISS": 3.3, "HSE06, relaxed": 4.0}, "range_in_decades": 0.8}}, "notes": ["Its prefactor is unusually large, as the modes are much softer at the saddle. The harmonic rate may be too high."]}]}, {"charge": "0", "start": {"vacant_O_site_in_the_perfect_film": {"its_metals_(and_how_many_O_each_has)": "In at 2.05 Å (6 O), In at 2.12 Å (5 O), Mg at 2.12 Å (5 O), In at 2.14 Å (5 O)", "Bader_charge_e": -1.33, "electron's_potential_energy_over_the_mean_at_O_eV": -0.43}, "trapped_electrons": {"of_the_highest_filled_level": "In with 5 O has 15% (and gains 0.55 e), In with 4 O has 13% (and gains 0.42 e)", "closest_of_those_metals": "In–In at 3.20 Å, against 3.63 in the perfect film"}}, "search": "12 relaxations at neighbouring places, 12 NEBs and 10 saddles", "ionising": "It can give electrons to the conduction band. In r²SCAN the lowest such way found has its top 0.80 eV over the start. That is only an upper bound, and has no rate, since the band lies well over its true edge at this k-point. That way is lower than any hop that was found at this charge, so in r²SCAN it would probably ionise first.", "hops": [{"hop": "the vacancy moves", "saddles_on_the_way": 1, "film's_change": {"furthest_move": "O by 2.74 Å", "move_over_0.5_Å": "3 O and 1 Mg", "bonds_broken": "4 In–O and 1 Mg–O", "bonds_made": "5 In–O and 1 Mg–O"}, "saddle": {"its_unstable_mode_moves_most": "O", "moving_O's_metals": "Mg at 1.97 Å (5 O), In at 2.10 Å (4 O), In at 2.29 Å (5 O), In at 2.43 Å (4 O)", "atoms_within_3.5_Å_of_the_moving_O_xyz": "O 0.00 0.00 0.00; Mg -1.56 -0.62 1.03; In 1.37 -0.60 -1.48; In -1.06 1.27 -1.58; In 1.46 1.04 1.64; O 1.15 1.51 -1.87; O -2.51 1.15 0.72; O -1.29 -2.54 1.40; O -0.16 -2.97 -1.41; O -3.14 -1.45 -0.22", "imaginary_wavenumber_cm⁻¹": 215}, "end": {"trapped_electrons": {"of_the_highest_filled_level": "In with 3 O has 30% (and gains 1.02 e), Mg with 4 O has 7% (and gains 0.03 e)", "closest_of_those_metals": "In–Mg at 3.01 Å, against 3.13 in the perfect film"}, "metals_about_the_emptied_site": "In2Mg2"}, "end_over_the_start_eV": {"r²SCAN": 0.51, "HSE06": 0.38, "DD-PBE0": 0.37, "HISS": 0.15, "HSE06, relaxed": 0.38}, "barrier_eV": {"r²SCAN": 1.83, "HSE06": 1.91, "DD-PBE0": 1.98, "HISS": 2.24, "HSE06, relaxed": 1.91}, "barrier's_range_across_methods": {"eV": 0.41, "percent_of_their_mean": 21}, "zero-point_change_eV": -0.02, "rates": {"100 °C": {"prefactor_THz": 27.0, "log10_of_the_rate_per_second": {"DD-PBE0": -13.3}}, "250 °C": {"prefactor_THz": 27.0, "log10_of_the_rate_per_second": {"DD-PBE0": -5.6}}, "400 °C": {"prefactor_THz": 27.0, "log10_of_the_rate_per_second": {"DD-PBE0": -1.4}}}, "notes": ["At the saddle, in r²SCAN, HSE06, HISS and relaxed HSE06, the highest filled level lies over the conduction edge or within 0.3 eV of it, so in a larger cell the band may take its electrons.", "At the saddle, the program warns of gap_may_close in HSE06, DD-PBE0 and relaxed HSE06."]}], "notes": ["The search went on past any minimum in which its electrons stayed on the same two metals, or in the same lone pair of a Sn, Sb or Ge, and counted that as its own site."]}], "note_on_the_runs": "A run of rough relaxations has up to four, with the time of all and the steps of the longest.", "run_times": ["rough r²SCAN relaxations of a search, in our DFT code, 13 runs (144 atoms): 86 to 1,715 s each on 4 vCPUs (AMD EPYC, Intel Xeon).", "rough r²SCAN bands, with their saddles and descents, in our DFT code, 83 runs (144 atoms): 136 to 6,312 s each on 4 vCPUs (AMD EPYC, Intel Xeon).", "r²SCAN saddle search and single point, in our DFT code, 5 runs (144 atoms): 237 to 664 s each on 8 vCPUs (Intel Xeon).", "single points in HSE06, DD-PBE0, HISS, with the search for lower states, in our DFT code, 8 runs (144 atoms): 38 to 106 s each on one H100.", "HSE06 saddle search and single point, in our DFT code, 4 runs (144 atoms): 25 to 35 s each on one H100.", "r²SCAN relaxation and single point, in our DFT code, 4 runs (144 atoms): 114 to 618 s each on 8 vCPUs (AMD EPYC, Intel Xeon).", "HSE06 relaxation and single point, in our DFT code, 4 runs (144 atoms): 22 to 33 s each on one H100.", "the whole cell's rough r²SCAN force constants, by finite differences, in our DFT code, 6 runs (144 atoms): 140 to 151 s each on one H100."]}